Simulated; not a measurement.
{"material": "Pmmn Ag₃Sn(100) on P-4m2 InGaAs₂(100) [zincblende (110)]", "family": "metals on semiconductors and insulators", "design": {"substrate": "InGaAs2", "film": "Ag3Sn", "fit": 1}, "method": "One abrupt interface between two stoichiometric slabs in vacuum, at 0 K, with the film strained to the substrate. Indices are on the axes of each space group's standard setting. Each crystal was relaxed beforehand in r²SCAN+rVV10 in VASP. The learned potential PET-MAD ranked its faces and endings, and with D3 chose the arrangement, and but for magnetic metals and some other magnets set the film's thinning and inner displacements and each slab's far face, which DFT holds as they are. r²SCAN+rVV10 in our DFT code (PAW, 480 eV, dipole correction) relaxed up to 6 Å on each side of the interface, and the same atoms of each slab alone, for up to three pairs of endings. The values are those of the pair with the highest work of separation less the cost of its two cuts, which is the potential's less what the bare slabs gain in DFT. Band edges are those of the unstrained bulk crystals in HSE06, plus any spin–orbit shift from r²SCAN in VASP, lined up by the atoms' potentials in each slab's middle, and followed to the interface along any field there.", "check_against_measurements": {"summary": "The barriers were compared with published measurements on 249 pairs, whatever face was measured and with a pair's two barriers related by its measured gap, and were 0.45 eV off for electrons and 0.53 for holes (root mean square), with the largest misses on wide gaps. Their differences between two substrates under one metal beat predicting none, though for electrons only narrowly without the gaps of over 5 eV, but those between two metals on one substrate didn't: they were 0.44 eV off against 0.38, though 70% of those measured at 0.2 eV or more had the right sign. The works were compared with those of 62 pairs, mostly from liquid drops on ceramics or glass and then raised by 28% (the median by which the solid metals' calculated surface energies exceed their liquids' measured surface tensions), and were 0.76 J/m² too high on average, most of all on nitrides, SiC and diamond, and their differences were worse than predicting none (1.04 against 0.54 J/m²). The dipole is unchecked. Where two metals' barriers were calculated to differ by 0.65 eV or more, the measured difference was typically a third of that, so a ranking of metals is the calculation's, and may not hold in real contacts. The 25 electron barriers that were calculated at 0.6 eV or less, with 1.5 eV or more for holes, were 0.5 eV too low on average. About a fifth of the library was added after this comparison: most of its magnets, ordered alloys and semimetals, every crystal of over 24 atoms, and those with Pr, Nd or a noble gas. Eleven electron barriers with those metals, seven of them Cr's, were then 0.77 eV off, or 0.43 without Cr on BN, which was 2.2 eV too low. Three more were stopped unfinished.", "properties": {"electron barrier": {"bar": "missed, with an error in a change of substrate of 0.63 eV, against a bar of 0.40 and 1.31 for predicting no change", "least_change_taken_as_resolved": "0.65 eV"}, "hole barrier": {"bar": "missed, with an error in a change of substrate of 0.80 eV, against a bar of 0.40 and 1.71 for predicting no change", "least_change_taken_as_resolved": "0.8 eV"}}, "failed": {"a barrier's change between two metals on one substrate": "an error of 0.44 eV, against a bar of 0.40 and 0.38 for predicting no change", "work of separation": "an error in a change of 1.04 J/m², against a bar of 0.45 and 0.54 for predicting no change"}}, "warnings": ["Under this face, InGaAs₂'s ordered cell has planes with unlike shares of In and Ga, where a random alloy's are alike. So its bare levels and the values belong to this ordering and ending, and needn't be the alloy's.", "InGaAs₂ is a small ordered cell, which stands for a crystal whose mixed atoms are usually disordered. Its gap and band edges may differ from a random one's by a few tenths of an eV.", "Nothing tests how far the two crystals would react in time, or whether this interface could be grown. Other faces, endings or oxygen contents can give very different values."], "caution": "Some of these results are doubtful; see the notes after them.", "substrate": {"formula": "InGaAs2", "space_group": "P-4m2", "lattice_lengths_A": [4.129, 4.129, 5.929], "face": "(100)", "cells_in_the_ending": 1, "outer_planes_before_relaxing": "InAs, GaAs at 2.1 Å", "on_the_relaxed_bare_face": "each element's outermost atom lies at a depth of 0.0 Å for As, 0.6 Å for In and 2.2 Å for Ga", "hse06_gap_eV": 0.56, "r2scan_rvv10_gap_without_spin_orbit_coupling_eV": 0.33, "spin_orbit_coupling_included": true, "bare_ionisation_energy_eV": 4.94, "bare_electron_affinity_eV": 4.38}, "film": {"formula": "Ag3Sn", "space_group": "Pmmn", "lattice_lengths_A": [4.764, 6.022, 5.165], "face": "(100)", "cells_in_the_ending": 1, "outer_planes_before_relaxing": "Ag₃Sn, Ag₃Sn at 2.4 Å", "on_the_relaxed_bare_face": "each element's outermost atom lies at a depth of 0.0 Å for Sn and 0.1 Å for Ag", "note": "The lattice lengths are the unstrained crystal's, and the bare levels the strained film's.", "bare_work_function_eV": 4.56}, "fit": "4 cells of Ag₃Sn(100) on 5 of InGaAs₂(100), with [010] along [001], in 122.4 Å² and 200 atoms; the film is strained by −0.1% and −1.5% in the plane and +1.2% along its normal", "values": {"electron_barrier_eV": 0.14, "hole_barrier_eV": 0.41, "work_of_separation_J_per_m2": 0.96, "shortest_distance_across_A": 2.63, "interface_dipole_eV": 0.03}, "standard_errors": {"electron_barrier_eV": 0.2, "hole_barrier_eV": 0.2, "interface_dipole_eV": 0.2}, "definitions": {"electron_barrier_eV": "The substrate's conduction edge less the Fermi level.", "hole_barrier_eV": "The Fermi level less the substrate's valence edge.", "work_of_separation_J_per_m2": "The energy to part the interface into two relaxed slabs, with the film still strained.", "shortest_distance_across_A": "The shortest distance between an atom of the substrate and one of the film.", "interface_dipole_eV": "How far joining raises the film's levels against the substrate's, from where a common vacuum level puts them.", "standard_errors": "Rough allowances for tied endings, a field in a slab, charge in r²SCAN's bands or a semimetal's gap on the k-mesh. They aren't statistical, and leave out the method's own error."}, "search": ["the learned potential PET-MAD, with D3's dispersion, relaxed 32 placings of 2 pairs of endings, and has a work of separation of 1.05 J/m² for this one", "InGaAs₂ ends, before relaxing and in one cell of its face, in InAs, GaAs at 2.1 Å", "Ag₃Sn ends, before relaxing and in one cell of its face, in Ag₃Sn, Ag₃Sn at 2.4 Å", "InGaAs₂'s indices are on its ordered cell's axes, and its (100) is the (110) face of its parent zincblende"], "other_endings": ["in the same DFT with InGaAs₂ ending in GaAs, InAs at 2.1 Å, which ranks 0.04 J/m² behind: electron barrier 0.07 eV, hole barrier 0.49 eV, dipole −0.13 eV and work of separation 0.92 J/m², with a bare ionisation energy of 5.18 eV for InGaAs₂ and Ag–As nearest across (its joined cell's furthest atom, of Ga, moved 0.23 Å; less sure, for charge in r²SCAN's own bands)"], "bonding": "shortest distance across 2.63 Å (Ag–As, the film's atom first); contacts within 1.17 times their covalent radii and 0.7 Å of both atoms' shortest: Ag–As 7.4 per nm² at 2.63–3.02 Å, Ag–In 5.7 per nm² at 2.74–3.19 Å, Sn–In 3.3 per nm² at 2.92–3.24 Å", "structure": {"cell_A": [[0.0, 5.929, 0.0], [-20.643, 0.0, 0.0], [0.0, 0.0, 50.4]], "symbols": "Ga As In As Ga As In As Ga As In As Ga As In As Ga As In As Ga As In As Ga As In As Ga As In As Ga As In As Ga As In As Ga As In As Ga As In As Ga As In As Ga As In As Ga As In As Ga As In As Ga As In As Ga As In As Ga As In As Ga As In As Ga As In As Ga As In As Ga As In As Ga As In As Ga As In As Ga As In As Ga As In As Ga As In As Ga As In As Ga As In As Ag Ag Ag Sn Ag Ag Ag Sn Ag Ag Ag Sn Ag Ag Ag Sn Ag Ag Ag Sn Ag Ag Ag Sn Ag Ag Ag Sn Ag Ag Ag Sn Ag Ag Ag Sn Ag Ag Ag Sn Ag Ag Ag Sn Ag Ag Ag Sn Ag Ag Ag Sn Ag Ag Ag Sn Ag Ag Ag Sn Ag Ag Ag Sn Ag Ag Ag Sn Ag Ag Ag Sn Ag Ag Ag Sn Ag Ag Ag Sn", "substrate_atoms": 120, "positions_from_the_learned_potential_A": [[-14.45, 2.57, 8.31], [-16.52, 1.47, 7.54], [-16.51, 0.03, 9.78], [-14.45, 4.35, 9.97], [-14.45, 2.94, 12.01], [-16.51, 1.56, 11.95], [-16.51, 0.0, 14.05], [-14.45, 4.33, 14.05], [-14.45, 2.96, 16.11], [-16.51, 1.6, 16.11], [-16.51, 0.0, 18.18], [-14.45, 4.33, 18.18], [-14.45, 2.96, 20.24], [-16.51, 1.6, 20.24], [-16.51, 0.0, 22.31], [-14.45, 4.33, 22.31], [-14.45, 2.96, 24.37], [-16.51, 1.6, 24.37], [-16.51, 5.91, 26.41], [-14.43, 4.34, 26.42], [-14.46, 2.98, 28.47], [-16.52, 1.66, 28.41], [-16.58, 0.05, 30.42], [-14.6, 4.24, 30.58], [-10.33, 2.57, 8.31], [-12.39, 1.47, 7.54], [-12.39, 0.03, 9.78], [-10.32, 4.35, 9.97], [-10.32, 2.94, 12.01], [-12.38, 1.56, 11.95], [-12.39, 0.0, 14.05], [-10.32, 4.33, 14.05], [-10.32, 2.96, 16.11], [-12.39, 1.6, 16.11], [-12.39, 0.0, 18.18], [-10.32, 4.33, 18.18], [-10.32, 2.96, 20.24], [-12.39, 1.6, 20.24], [-12.39, 0.0, 22.31], [-10.32, 4.33, 22.31], [-10.32, 2.96, 24.37], [-12.39, 1.6, 24.37], [-12.38, 0.02, 26.44], [-10.32, 4.33, 26.45], [-10.36, 2.96, 28.51], [-12.41, 1.59, 28.54], [-12.49, 5.83, 30.54], [-10.38, 4.22, 30.63], [-6.2, 2.57, 8.31], [-8.26, 1.47, 7.54], [-8.26, 0.03, 9.78], [-6.19, 4.35, 9.97], [-6.19, 2.94, 12.01], [-8.26, 1.56, 11.95], [-8.26, 0.0, 14.05], [-6.19, 4.33, 14.05], [-6.19, 2.96, 16.11], [-8.26, 1.6, 16.11], [-8.26, 0.0, 18.18], [-6.19, 4.33, 18.18], [-6.19, 2.96, 20.24], [-8.26, 1.6, 20.24], [-8.26, 0.0, 22.31], [-6.19, 4.33, 22.31], [-6.19, 2.96, 24.37], [-8.26, 1.6, 24.37], [-8.26, 0.0, 26.44], [-6.19, 4.33, 26.45], [-6.18, 2.95, 28.49], [-8.27, 1.61, 28.53], [-8.27, 5.83, 30.5], [-6.18, 4.22, 30.62], [-2.07, 2.57, 8.31], [-4.13, 1.47, 7.54], [-4.13, 0.03, 9.78], [-2.07, 4.35, 9.97], [-2.06, 2.94, 12.01], [-4.13, 1.56, 11.95], [-4.13, 0.0, 14.05], [-2.06, 4.33, 14.05], [-2.06, 2.96, 16.11], [-4.13, 1.6, 16.11], [-4.13, 0.0, 18.18], [-2.06, 4.33, 18.18], [-2.06, 2.96, 20.24], [-4.13, 1.6, 20.24], [-4.13, 0.0, 22.31], [-2.06, 4.33, 22.31], [-2.06, 2.96, 24.37], [-4.13, 1.6, 24.37], [-4.14, 0.02, 26.45], [-2.09, 4.33, 26.44], [-2.06, 3.0, 28.52], [-4.11, 1.61, 28.55], [-4.08, 5.84, 30.54], [-1.94, 4.25, 30.67], [-18.58, 2.57, 8.31], [-0.0, 1.47, 7.54], [-20.64, 0.03, 9.78], [-18.58, 4.35, 9.97], [-18.58, 2.94, 12.01], [-20.64, 1.56, 11.95], [0.0, 0.0, 14.05], [-18.58, 4.33, 14.05], [-18.58, 2.96, 16.11], [0.0, 1.6, 16.11], [0.0, 0.0, 18.18], [-18.58, 4.33, 18.18], [-18.58, 2.96, 20.24], [0.0, 1.6, 20.24], [0.0, 0.0, 22.31], [-18.58, 4.33, 22.31], [-18.58, 2.96, 24.37], [0.0, 1.6, 24.37], [-0.03, 5.93, 26.42], [-18.59, 4.36, 26.39], [-18.6, 2.97, 28.4], [-0.01, 1.64, 28.46], [-20.55, 0.02, 30.46], [-18.55, 4.27, 30.44], [-13.65, 4.35, 42.63], [-16.2, 5.84, 42.6], [-16.2, 2.85, 42.6], [-13.64, 1.39, 42.86], [-17.08, 1.38, 40.23], [-14.48, 5.87, 40.24], [-14.47, 2.83, 40.24], [-17.04, 4.35, 40.22], [-13.64, 4.35, 37.81], [-16.19, 5.83, 37.81], [-16.19, 2.86, 37.81], [-13.63, 1.38, 37.81], [-17.08, 1.44, 35.44], [-14.46, 5.84, 35.42], [-14.52, 2.82, 35.39], [-17.01, 4.34, 35.37], [-13.6, 4.29, 33.1], [-16.17, 0.07, 33.15], [-16.12, 2.95, 32.68], [-13.59, 1.39, 32.93], [-18.81, 4.35, 42.63], [-0.72, 5.84, 42.6], [-0.71, 2.85, 42.6], [-18.8, 1.39, 42.86], [-1.59, 1.38, 40.23], [-19.64, 5.87, 40.24], [-19.63, 2.83, 40.24], [-1.55, 4.35, 40.22], [-18.8, 4.35, 37.81], [-0.7, 5.83, 37.81], [-0.7, 2.86, 37.81], [-18.79, 1.38, 37.81], [-1.58, 1.41, 35.42], [-19.58, 5.82, 35.39], [-19.68, 2.79, 35.32], [-1.52, 4.34, 35.44], [-18.77, 4.25, 33.07], [-0.71, 5.92, 33.15], [-0.77, 2.89, 32.79], [-18.79, 1.38, 32.77], [-3.33, 4.35, 42.63], [-5.88, 5.84, 42.6], [-5.88, 2.85, 42.6], [-3.32, 1.39, 42.86], [-6.76, 1.38, 40.23], [-4.15, 5.87, 40.24], [-4.15, 2.83, 40.24], [-6.71, 4.35, 40.22], [-3.32, 4.35, 37.81], [-5.86, 5.83, 37.81], [-5.86, 2.86, 37.81], [-3.31, 1.38, 37.81], [-6.71, 1.4, 35.39], [-4.14, 5.84, 35.41], [-4.19, 2.84, 35.39], [-6.72, 4.35, 35.44], [-3.33, 4.31, 33.1], [-5.87, 5.85, 33.06], [-5.9, 2.88, 32.89], [-3.34, 1.41, 32.98], [-8.49, 4.35, 42.63], [-11.04, 5.84, 42.6], [-11.04, 2.85, 42.6], [-8.48, 1.39, 42.86], [-11.92, 1.38, 40.23], [-9.31, 5.87, 40.24], [-9.31, 2.83, 40.24], [-11.87, 4.35, 40.22], [-8.48, 4.35, 37.81], [-11.03, 5.83, 37.81], [-11.03, 2.86, 37.81], [-8.47, 1.38, 37.81], [-11.89, 1.42, 35.4], [-9.31, 5.84, 35.41], [-9.35, 2.84, 35.42], [-11.88, 4.35, 35.41], [-8.49, 4.3, 33.1], [-11.0, 5.88, 33.08], [-11.0, 2.86, 32.86], [-8.44, 1.4, 33.0]], "relaxed_positions_A": [[-14.45, 2.57, 8.31], [-16.52, 1.47, 7.54], [-16.51, 0.03, 9.78], [-14.45, 4.35, 9.97], [-14.45, 2.94, 12.01], [-16.51, 1.56, 11.95], [-16.51, 0.0, 14.05], [-14.45, 4.33, 14.05], [-14.45, 2.96, 16.11], [-16.51, 1.6, 16.11], [-16.51, 0.0, 18.18], [-14.45, 4.33, 18.18], [-14.45, 2.96, 20.24], [-16.51, 1.6, 20.24], [-16.51, 0.0, 22.31], [-14.45, 4.33, 22.31], [-14.45, 2.96, 24.37], [-16.51, 1.6, 24.37], [-16.51, 5.91, 26.42], [-14.43, 4.34, 26.41], [-14.46, 2.99, 28.47], [-16.52, 1.68, 28.39], [-16.57, 0.13, 30.43], [-14.62, 4.27, 30.56], [-10.33, 2.57, 8.31], [-12.39, 1.47, 7.54], [-12.39, 0.03, 9.78], [-10.32, 4.35, 9.97], [-10.32, 2.94, 12.01], [-12.38, 1.56, 11.95], [-12.39, 0.0, 14.05], [-10.32, 4.33, 14.05], [-10.32, 2.96, 16.11], [-12.39, 1.6, 16.11], [-12.39, 0.0, 18.18], [-10.32, 4.33, 18.18], [-10.32, 2.96, 20.24], [-12.39, 1.6, 20.24], [-12.39, 0.0, 22.31], [-10.32, 4.33, 22.31], [-10.32, 2.96, 24.37], [-12.39, 1.6, 24.37], [-12.38, 0.01, 26.45], [-10.32, 4.32, 26.44], [-10.36, 2.95, 28.5], [-12.42, 1.6, 28.53], [-12.5, 5.86, 30.54], [-10.42, 4.23, 30.62], [-6.2, 2.57, 8.31], [-8.26, 1.47, 7.54], [-8.26, 0.03, 9.78], [-6.19, 4.35, 9.97], [-6.19, 2.94, 12.01], [-8.26, 1.56, 11.95], [-8.26, 0.0, 14.05], [-6.19, 4.33, 14.05], [-6.19, 2.96, 16.11], [-8.26, 1.6, 16.11], [-8.26, 0.0, 18.18], [-6.19, 4.33, 18.18], [-6.19, 2.96, 20.24], [-8.26, 1.6, 20.24], [-8.26, 0.0, 22.31], [-6.19, 4.33, 22.31], [-6.19, 2.96, 24.37], [-8.26, 1.6, 24.37], [-8.26, -0.0, 26.45], [-6.19, 4.32, 26.44], [-6.19, 2.94, 28.5], [-8.27, 1.6, 28.53], [-8.3, 5.83, 30.52], [-6.18, 4.24, 30.61], [-2.07, 2.57, 8.31], [-4.13, 1.47, 7.54], [-4.13, 0.03, 9.78], [-2.07, 4.35, 9.97], [-2.06, 2.94, 12.01], [-4.13, 1.56, 11.95], [-4.13, 0.0, 14.05], [-2.06, 4.33, 14.05], [-2.06, 2.96, 16.11], [-4.13, 1.6, 16.11], [-4.13, 0.0, 18.18], [-2.06, 4.33, 18.18], [-2.06, 2.96, 20.24], [-4.13, 1.6, 20.24], [-4.13, 0.0, 22.31], [-2.06, 4.33, 22.31], [-2.06, 2.96, 24.37], [-4.13, 1.6, 24.37], [-4.14, 0.02, 26.46], [-2.09, 4.33, 26.44], [-2.06, 3.0, 28.52], [-4.11, 1.6, 28.55], [-4.08, 5.85, 30.57], [-1.92, 4.27, 30.65], [-18.58, 2.57, 8.31], [-0.0, 1.47, 7.54], [-20.64, 0.03, 9.78], [-18.58, 4.35, 9.97], [-18.58, 2.94, 12.01], [-20.64, 1.56, 11.95], [0.0, 0.0, 14.05], [-18.58, 4.33, 14.05], [-18.58, 2.96, 16.11], [0.0, 1.6, 16.11], [0.0, 0.0, 18.18], [-18.58, 4.33, 18.18], [-18.58, 2.96, 20.24], [0.0, 1.6, 20.24], [0.0, 0.0, 22.31], [-18.58, 4.33, 22.31], [-18.58, 2.96, 24.37], [0.0, 1.6, 24.37], [-0.03, 5.93, 26.44], [-18.6, 4.36, 26.38], [-18.59, 3.01, 28.41], [-0.01, 1.66, 28.45], [-20.55, 0.08, 30.49], [-18.54, 4.36, 30.42], [-13.63, 4.35, 42.62], [-16.18, 5.84, 42.6], [-16.18, 2.85, 42.6], [-13.62, 1.38, 42.86], [-17.05, 1.38, 40.23], [-14.45, 5.87, 40.24], [-14.45, 2.83, 40.24], [-17.01, 4.35, 40.21], [-13.62, 4.34, 37.81], [-16.16, 5.82, 37.8], [-16.16, 2.86, 37.81], [-13.61, 1.38, 37.8], [-17.06, 1.41, 35.46], [-14.46, 5.82, 35.41], [-14.52, 2.8, 35.39], [-17.0, 4.31, 35.36], [-13.62, 4.27, 33.08], [-16.18, 0.04, 33.15], [-16.13, 2.89, 32.69], [-13.56, 1.37, 32.98], [-18.79, 4.35, 42.62], [-0.69, 5.84, 42.6], [-0.69, 2.85, 42.6], [-18.78, 1.38, 42.86], [-1.57, 1.38, 40.23], [-19.61, 5.87, 40.24], [-19.61, 2.83, 40.24], [-1.53, 4.35, 40.21], [-18.78, 4.34, 37.81], [-0.68, 5.82, 37.8], [-0.68, 2.86, 37.81], [-18.77, 1.38, 37.8], [-1.56, 1.4, 35.42], [-19.58, 5.79, 35.4], [-19.68, 2.79, 35.33], [-1.51, 4.33, 35.46], [-18.78, 4.21, 33.04], [-0.71, 5.88, 33.16], [-0.77, 2.85, 32.77], [-18.81, 1.33, 32.92], [-3.31, 4.35, 42.62], [-5.86, 5.84, 42.6], [-5.85, 2.85, 42.6], [-3.3, 1.38, 42.86], [-6.73, 1.38, 40.23], [-4.13, 5.87, 40.24], [-4.13, 2.83, 40.24], [-6.69, 4.35, 40.21], [-3.3, 4.34, 37.81], [-5.84, 5.82, 37.8], [-5.84, 2.86, 37.81], [-3.29, 1.38, 37.8], [-6.7, 1.4, 35.39], [-4.13, 5.82, 35.42], [-4.19, 2.84, 35.38], [-6.71, 4.35, 35.47], [-3.33, 4.29, 33.09], [-5.85, 5.86, 33.08], [-5.89, 2.87, 32.87], [-3.32, 1.4, 33.03], [-8.47, 4.35, 42.62], [-11.02, 5.84, 42.6], [-11.01, 2.85, 42.6], [-8.46, 1.38, 42.86], [-11.89, 1.38, 40.23], [-9.29, 5.87, 40.24], [-9.29, 2.83, 40.24], [-11.85, 4.35, 40.21], [-8.46, 4.34, 37.81], [-11.0, 5.82, 37.8], [-11.0, 2.86, 37.81], [-8.45, 1.38, 37.8], [-11.87, 1.41, 35.42], [-9.31, 5.84, 35.42], [-9.35, 2.84, 35.41], [-11.88, 4.34, 35.41], [-8.48, 4.3, 33.1], [-10.99, 5.87, 33.08], [-10.99, 2.86, 32.87], [-8.42, 1.4, 33.03]], "largest_force_eV_per_A": 0.033}, "notes_on_the_results": {"known_limit": "Against measurements of liquid metals on crystals with a gap, this method's works of separation did worse than predicting no change. They are those of ideal, clean faces, and can be many times the measured ones, above all on diamond, SiC and nitrides. ", "warnings": ["The Fermi level has reached r²SCAN's own conduction band, whose carriers hold it back, so the barriers are less sure. The edges are read just behind the relaxed atoms."]}, "run_times": ["structure search with the learned potential PET-MAD and D3 (200 atoms): 497 s on 16 vCPUs (AMD EPYC).", "r²SCAN+rVV10 potentials and edges of a bulk crystal in our DFT code (4 atoms): 6 s on 16 vCPUs (AMD EPYC).", "HSE06 band edges of a bulk crystal in our DFT code (4 atoms): 7 s on 16 vCPUs (AMD EPYC).", "r²SCAN+rVV10 relaxation of a slab in our DFT code, 2 runs (200 atoms): 539 to 893 s each on 60 vCPUs (AMD EPYC, Intel Xeon).", "r²SCAN+rVV10 single point of a slab in our DFT code, 2 runs (200 atoms): 315 to 816 s each on 60 vCPUs (AMD EPYC, Intel Xeon).", "r²SCAN+rVV10 relaxation of a slab in our DFT code, 3 runs (80 to 120 atoms): 225 to 901 s each on 16 vCPUs (AMD EPYC, Intel Xeon).", "r²SCAN+rVV10 single point of a slab in our DFT code, 3 runs (80 to 120 atoms): 112 to 299 s each on 16 vCPUs (AMD EPYC, Intel Xeon)."]}